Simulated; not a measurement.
{"formula": "Fr2Mn3S4", "space_group": "Ibam", "property": "effective masses", "method": {"name": "r²SCAN+rVV10 without spin–orbit coupling or phonons, as the bare bands' conductivity masses, averaged over each edge's carriers at 300 K", "program": "The DFT code and BoltzTraP2 26.3.1"}, "notes": ["A carrier's mass is the harmonic mean over directions.", "The distance to the next band is the least at one k-point, among the states within 0.1 eV of the edge.", "The moments are held in their order, which a real crystal may have lost at 300 K. Another order, even of nearly the same energy, can halve or double a heavy mass.", "Coordinates of k are in the reciprocal axes of the conventional cell.", "The remaining notes are on the crystal's structure and ground state.", "Nearly all the compounds of Fr from which the hull is built are copies of like elements' compounds, so a missing competing phase is likelier than usual.", "Without a U, the gap in r²SCAN+rVV10 of a compound with moments on an open d shell can be several times too narrow.", "r²SCAN+rVV10 can choose the wrong magnetic order, or give one to a crystal that really has none."], "caution": "Some of these results are doubtful; see the notes after them.", "structure": {"cell": {"a": 5.844, "b": 11.468, "c": 14.295}, "sites": [["Fr", "8j", 0.2356, 0.3792, 0], ["Mn", "4a", 0, 0, 0.25], ["Mn", "8g", 0, 0.2619, 0.25], ["S", "16k", 0.2264, 0.1329, 0.157]], "relaxed_in": "r²SCAN+rVV10", "starting_structure": "a guess, made by putting other elements into another crystal's structure, with its cell estimated from like compounds, by learned potentials and a fit to DFT's volumes"}, "values": {"electron_mass_mₑ": 3.3, "electron_masses_by_direction_mₑ": {"along a": 1.7, "along b": 4.3, "along c": 9.6}, "electron_density_of_states_mass_mₑ": 3.2, "effective_density_of_conduction_states_at_300_K_per_cm3": 1.4e+20, "conduction_bottom_at": "Γ", "distance_to_the_next_conduction_band_of_its_spin_eV": 0.01, "hole_mass_mₑ": 5.3, "hole_masses_by_direction_mₑ": {"along a": 2.2, "along b": 12, "along c": 30}, "hole_density_of_states_mass_mₑ": 8.1, "effective_density_of_valence_states_at_300_K_per_cm3": 5.8e+20, "valence_top_at": "zone-boundary point k = (0.5, 0, 0.5)", "distance_to_the_next_valence_band_of_its_spin_eV": 0.02}, "ground_state": {"method": "r²SCAN+rVV10", "program": "dft", "energy_above_hull_meV_per_atom": 0, "magnetic_order": "antiferromagnetic"}, "notes_on_the_results": {"notes": ["HSE06 puts the conduction bottom at zone-boundary point k = (0, 0, 1), so the electrons' masses may differ from these.", "HSE06 puts the valence top at Γ, so the holes' masses may differ from these."], "on_the_method": {"known_error": "We have no test on magnets or on bands as narrow as its electrons' and holes', whose masses depend strongly on the functional, and whose real carriers often hop as small polarons."}}, "run_times": {"this_property": ["r²SCAN+rVV10 single point with band energies, 5 runs (18 atoms, 80 k-points, spin-polarised): from 3.2 min (bands at 30 k-points) to 15 min (bands at 320 k-points) on 16 vCPUs (Intel Xeon), summing to 45 min.", "BoltzTraP2, band interpolation and Boltzmann transport (18 atoms, 16 bands, 327 irreducible k-points): 7 s on 4 vCPUs (AMD EPYC).", "Together these used 12 vCPU-hours."]}}